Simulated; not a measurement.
{"property": "nucleation of a metal on a surface: a small cluster, flat against heaped", "metal": "In", "atoms": 6, "substrate": "bare TaC(100)", "series": ["In clusters on bare TaC(100), by the number of atoms", "Clusters of 6 atoms on bare TaC(100), by the metal", "Clusters of 6 In atoms, by the substrate"], "slab": "The slab was cut from the bulk crystal, with 4 atomic layers. The lowest 2 are held at the bulk's places. Its cell has 104 atoms. ", "method": "Plane-wave PAW DFT, with a dipole correction, a 3×3 k-mesh and 0.15 eV of Gaussian smearing, from which the energies are extrapolated to none. r²SCAN+rVV10 (cutoff 450 eV) chose the structures. RPBE (420 eV) and PBEsol (420 eV) relaxed those again wherever they give a value, with no wider search. All are on r²SCAN+rVV10's lattice. In the DFT code each final energy had a search for lower electronic states with collinear spins, which doesn't try every magnetic order. There is no spin–orbit, zero-point or thermal term, and no vibrations were calculated. The free atom is in each method's lowest state, which needn't be the real atom's.", "search": "The learned potentials PET-MAD-S v1.6.0 and PET-OMat-S v1.0.0 (with D3) and a third one relaxed 490 random, grown and altered starts, and any that split or came within 4.3 Å of its periodic image was dropped. r²SCAN+rVV10 at 450 eV on a 2×2 k-mesh shifted off Γ began to relax 18 of their low structures, and went on with 8, of which 3 had the full settings. A potential also chose some of the relaxations' steps, but every structure here ends on DFT's own forces (at most 0.06 eV/Å, or 0.08 in the other relaxed methods).", "definitions": "A cluster is heaped if an atom sits on top of others, or stands over 1.2 Å above one and clearly further from the slab, so an upright one counts. Any other is called flat, and can be tilted, puckered or even three-dimensional. Either may be a saddle. One under which a bond of the slab has parted counts apart, as reacted. Reactions, alloying and defects weren't searched for. But for their difference, the energies are of the lower of flat and heaped, and a positive binding is a gain.", "known_errors": "This method missed our own marks against measurements. In r²SCAN+rVV10, dimers' binding on metals had a median error of 47% (0.09 eV; always guessing the measured median gives 34%), too strong in 6 of 14, with the right sign in 10 of 11 changes over 0.1 eV. Lone atoms' binding, nearly all on metals, had a median error of 26% (0.53 eV; always guessing the measured median gives 15%), too strong in 21 of 26, with the right sign in 48 of 62 changes over 0.1 eV. Whether the flat cluster of six is the lower gave the observed wetting in 50 of 59 pairs, and wrongly said 'wets' in 9 and 'does not wet' in 0, while guessing that metals alone are wetted gets 50. No nitride, silica or passivated face was among these. A search of twice the effort from another seed, on 25 random pairs of this sort, ended over 0.1 eV lower for 8 of 129 structures and as much higher for 1 (by at most 1.2 eV, or 11% of that one's binding against free atoms). It found 6 forms that the first hadn't, and missed 3. With a denser mesh (and a metal one layer thicker) or a wider sheet, the binding per atom of 12 clusters of four against free atoms moved by at most 0.09 eV (2%). Heaped less flat moved by at most 0.11 eV (10% of its mean size), but for one case whose new search missed the lowest heap, by 2.0 eV.", "doubts": ["Some of these results are doubtful; see the notes after them."], "energies_eV": {"heaped less flat, for the whole cluster (positive if flat is lower)": {"r²SCAN+rVV10": 0.36, "RPBE": 0.26, "PBEsol": 0.31}, "binding per atom, against lone adatoms": {"r²SCAN+rVV10": 0.34, "RPBE": 0.31, "PBEsol": 0.34}, "binding of the last atom, against a lone adatom": {"r²SCAN+rVV10": 0.35, "RPBE": 0.3, "PBEsol": 0.36}, "binding per atom, against free atoms": {"r²SCAN+rVV10": 2.81, "RPBE": 2.01, "PBEsol": 2.83}, "binding against two clusters, of 4 and 2 atoms": {"r²SCAN+rVV10": 0.03, "RPBE": 0.04, "PBEsol": 0.07}, "binding against two clusters, of 3 and 3 atoms": {"r²SCAN+rVV10": 0.29, "RPBE": 0.25, "PBEsol": 0.35}}, "agreement_on_the_sign": {"heaped less flat, for the whole cluster (positive if flat is lower)": "all 3 methods agree", "binding per atom, against lone adatoms": "all 3 methods agree"}, "structures_in_r²SCAN+rVV10": {"surface_cell_ang": [[11.35, 0.0], [0.0, 11.35]], "flat": {"shape": "planar", "raised_atoms": 0, "distances_between_neighbours_ang": [3.14, 3.2, 3.21, 3.21, 3.22, 3.24], "each_atom's_nearest_in_the_slab_ang": ["C 2.44", "C 2.43", "C 2.43", "C 2.40", "C 2.39", "C 2.38"], "heights_over_the_clean_slab's_highest_atom_but_H_ang": [2.39, 2.37, 2.37, 2.31, 2.33, 2.31], "largest_move_of_a_slab_atom_but_H_ang": 0.08, "bader_charge_e": 0.83, "atoms'_Hirshfeld_moments_muB": [0.0, 0.0, 0.0, 0.0, 0.0, 0.0], "moment_of_the_cell_muB": 0.0, "work_function_eV": 4.22, "binding_within_the_cluster_lifted_off_and_frozen_eV": 7.09, "binding_of_that_frozen_cluster_to_the_slab_eV": 9.77, "distance_to_its_periodic_image_ang": 6.2, "atoms_from_its_middle_ang": ["In -0.57 0.99 0.04", "In 2.11 -0.75 0.02", "In 1.18 3.72 0.03", "In 3.85 1.94 -0.03", "In -4.14 -4.26 -0.02", "In -2.42 -1.64 -0.04"], "nearest_slab_atoms_ang": ["C -2.34 -1.58 -2.41", "C -4.07 -4.19 -2.41", "C 3.77 1.92 -2.43", "C 1.16 3.66 -2.40", "C 2.03 -0.71 -2.41", "C -0.60 1.03 -2.40", "Ta -4.55 -1.99 -2.49", "Ta 5.97 2.36 -2.49", "Ta -6.28 -4.63 -2.50", "Ta -3.65 -6.39 -2.50", "Ta -1.87 -3.79 -2.49", "Ta 4.23 -0.28 -2.50", "Ta 2.48 -2.91 -2.50", "Ta 0.73 5.85 -2.50", "Ta 3.37 4.14 -2.50", "Ta -2.81 0.62 -2.49", "Ta -0.14 -1.18 -2.49", "Ta 1.60 1.48 -2.49", "Ta -1.05 3.24 -2.49"]}, "heaped": {"shape": "three-dimensional", "raised_atoms": 1, "distances_between_neighbours_ang": [2.98, 3.01, 3.06, 3.06, 3.09, 3.43, 3.44, 3.46, 3.65], "each_atom's_nearest_in_the_slab_ang": ["Ta 4.14", "C 2.38", "C 2.40", "C 2.38", "C 2.41", "C 2.38"], "heights_over_the_clean_slab's_highest_atom_but_H_ang": [4.06, 2.29, 2.32, 2.31, 2.34, 2.31], "largest_move_of_a_slab_atom_but_H_ang": 0.09, "bader_charge_e": 0.66, "atoms'_Hirshfeld_moments_muB": [0.0, 0.0, 0.0, 0.0, 0.0, 0.0], "moment_of_the_cell_muB": 0.0, "work_function_eV": 4.21, "binding_within_the_cluster_lifted_off_and_frozen_eV": 8.07, "binding_of_that_frozen_cluster_to_the_slab_eV": 8.43, "distance_to_its_periodic_image_ang": 6.2, "atoms_from_its_middle_ang": ["In 0.60 0.58 1.46", "In 3.05 1.02 -0.31", "In 0.26 3.01 -0.29", "In -1.73 -0.05 -0.30", "In 1.19 -1.89 -0.27", "In -3.36 -2.67 -0.29"], "nearest_slab_atoms_ang": ["C 2.82 0.96 -2.68", "C -1.54 0.09 -2.67", "C -3.28 -2.53 -2.67", "C 0.20 2.69 -2.66", "C 1.08 -1.66 -2.66", "Ta -0.23 4.91 -2.72", "Ta 5.03 1.41 -2.73", "Ta 1.54 -3.87 -2.73", "Ta -3.76 -0.33 -2.73", "Ta -5.48 -2.98 -2.75", "Ta -2.85 -4.75 -2.75", "Ta -1.09 -2.14 -2.75", "Ta 2.42 3.18 -2.75", "Ta 3.30 -1.25 -2.75"]}}, "lone_adatom": {"binding_against_the_free_atom_eV": {"r²SCAN+rVV10": 2.47, "RPBE": 1.7, "PBEsol": 2.49}, "in_r²SCAN+rVV10": {"each_atom's_nearest_in_the_slab_ang": ["C 2.32"], "heights_over_the_clean_slab's_highest_atom_but_H_ang": [2.26], "largest_move_of_a_slab_atom_but_H_ang": 0.07, "bader_charge_e": 0.11, "atoms'_Hirshfeld_moments_muB": [0.0], "moment_of_the_cell_muB": 0.0, "work_function_eV": 3.94}}, "free_atom's_unpaired_electrons": {"r²SCAN+rVV10": 1.0, "RPBE": 1.0, "PBEsol": 1.0}, "clean_slab_in_r²SCAN+rVV10": {"work_function_eV": 3.57}, "other_runs": "Those of the lone adatom, the clean slab and the other references are in this pair's record of two atoms, and each smaller cluster's in its own.", "notes_on_the_results": {"doubts": ["With 6 In a learned potential gave a lower structure that came too near its periodic image, such as an endless chain, so a larger cell may hold a lower and longer shape."]}, "run_times": ["relaxations with a learned potential, and not DFT, 5 runs (110 atoms): 1 to 21 s each on one shared H100.", "search for a cluster's structures on the learned potential PET-MAD-S v1.6.0 (110 atoms): 365 s on 8 vCPUs (AMD EPYC).", "search for a cluster's structures on the learned potential PET-OMat-S v1.0.0 (110 atoms): 375 s on 8 vCPUs (AMD EPYC).", "r²SCAN+rVV10 points of a first look at a cluster, in the DFT code, 5 runs (110 atoms): 11 to 13 s each on one H100.", "r²SCAN+rVV10 points of a first look at a cluster (first steps chosen on PET-MAD-S v1.6.0, corrected to them), in the DFT code, 6 runs (110 atoms): 19 to 38 s each on one H100.", "r²SCAN+rVV10 points of a first look at a cluster (first steps chosen on PET-OMat-S v1.0.0, corrected to them), in the DFT code, 7 runs (110 atoms): 17 to 32 s each on one H100.", "r²SCAN+rVV10 points that relax a cluster (first steps chosen on PET-OMat-S v1.0.0, corrected to them), in the DFT code, 4 runs (110 atoms): 20 to 24 s each on one H100.", "r²SCAN+rVV10 points that relax a cluster (first steps chosen on PET-MAD-S v1.6.0, corrected to them), in the DFT code (110 atoms): 34 s on one H100.", "r²SCAN+rVV10 points that relax a cluster, with the search for lower states, in the DFT code, 2 runs (110 atoms): 53 to 55 s each on one H100.", "r²SCAN+rVV10 points that relax a cluster, with the search for lower states (first steps chosen on PET-OMat-S v1.0.0, corrected to them), in the DFT code (110 atoms): 61 s on one H100.", "RPBE points that relax a cluster, with the search for lower states, in the DFT code (110 atoms): 32 s on one H100.", "PBEsol points that relax a cluster, with the search for lower states, in the DFT code (110 atoms): 34 s on one H100.", "r²SCAN+rVV10 single points of a cluster lifted off its slab, with the search for lower states, in the DFT code, 2 runs (6 atoms): 15 to 19 s each on one H100.", "RPBE points that relax a cluster, with the search for lower states (first steps chosen on PET-OMat-S v1.0.0, corrected to them), in the DFT code (110 atoms): 39 s on one H100.", "PBEsol points that relax a cluster, with the search for lower states (first steps chosen on PET-OMat-S v1.0.0, corrected to them), in the DFT code (110 atoms): 36 s on one H100."]}